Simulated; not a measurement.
{"formula": "La2Ni9In", "space_group": "Cmmm", "property": "plasma frequency and Fermi velocity", "method": {"name": "r²SCAN", "program": "The DFT code and BoltzTraP2 26.3.1", "known_error": "In our tests on 28 metals, its plasma frequencies missed the measured ones by 13% in the median and were mostly too high, most of all in the magnets Fe and FeSn, at 1.7 and 2.6 times the measured."}, "notes": ["BoltzTraP2 interpolated the bands from 1379 irreducible k-points. The sums over the Fermi surface are at 300 K, without spin–orbit coupling. The plasma frequency is Drude's, unscreened. All electrons are taken to have one mean free path λ, which isn't calculated. Correlations that make electrons heavier are left out.", "These are the figures of the magnetic order that is given, and can change much with that order."], "caution": "The crystal's structure or ground state is in some doubt; see the notes after the results.", "structure": {"cell": {"a": 4.968, "b": 8.901, "c": 8.092}, "sites": [["La", "4k", 0, 0, 0.2277], ["Ni", "2b", 0.5, 0, 0], ["Ni", "4e", 0.25, 0.25, 0], ["Ni", "4f", 0.25, 0.25, 0.5], ["Ni", "8n", 0, 0.3168, 0.2443], ["In", "2c", 0.5, 0, 0.5]], "relaxed_in": "r²SCAN", "starting_structure": "a guess, made by putting other elements into another crystal's structure, and relaxing or resizing it with learned potentials"}, "values": {"plasma_frequency_eV": 2.95, "rms_fermi_velocity_1e5_m_per_s": 2.63, "resistivity_times_mean_free_path_1e-16_ohm_m2": 16.7, "lowest_plasma_frequency_eV": 2.78, "highest_plasma_frequency_eV": 3.09, "resistivity_times_mean_free_path_along_best_axis_1e-16_ohm_m2": 14.7, "resistivity_times_mean_free_path_along_worst_axis_1e-16_ohm_m2": 20.0, "spin_polarisation_of_current_percent": 17}, "ground_state": {"method": "r²SCAN", "program": "dft", "energy_above_hull_meV_per_atom": 26, "magnetic_order": "ferromagnetic"}, "notes_on_the_results": {"notes": ["The plasma frequency is 3.09 eV along a, 2.96 along c and 2.78 along b, with a root mean square of 2.95.", "The resistivity times λ is 14.7 × 10⁻¹⁶ Ω m² along a, 16.1 along c and 20.0 along b, with a harmonic mean of 16.7.", "The mean plasma frequency is 2.25 eV for the majority spin and 1.90 eV for the minority spin, which add in squares. In these sums the two spins have 0.21 and 0.51 states per eV and atom, with root-mean-square velocities of 3.73 and 2.02 × 10⁵ m/s. With one relaxation time, the current's spin polarisation is 17%, in favour of the majority spin.", "The remaining notes are on the crystal's structure and ground state.", "DFT often gives a metal weak moments that the real one lacks, so this one's may not be real."]}, "run_times": {"this_property": ["r²SCAN single point with band energies, 11 runs (12 atoms, 480 k-points, spin-polarised): from 29 s (bands at 90 k-points) to 62 s (bands at 320 k-points) on 16 vCPUs, summing to 8.3 min.", "BoltzTraP2, band interpolation and Boltzmann transport, 4 runs (12 atoms, 21 bands): from 6 s (90 irreducible k-points) to 14 s (1,379 irreducible k-points) on 4 vCPUs, summing to 34 s.", "Together these used 2.3 vCPU-hours."]}}